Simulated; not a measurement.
{"title": "Ordered monolayers of R–SH (R = 11-aminoundecyl) on bare NiAl(110)", "method": "Plane-wave PAW DFT in VASP 6.6.1, at 0 K with no vibrations. rev-vdW-DF2 relaxed the structures, and r²SCAN+rVV10, optB88-vdW and BEEF-vdW are single points on those. The three vdW-DFs use VASP's recommended PAW datasets at 500 eV, and r²SCAN+rVV10 harder ones at 600 eV. The single points have real-space projectors, a dipole correction and on a metal a finer mesh of k-points than the relaxations. Smearing is Gaussian, of 0.15 eV on a metal and otherwise 0.03, and energies are extrapolated to none. At each density, rigid molecules with extended chains were packed from random starts, the learned potential PET-MAD-S with D3 relaxed and varied the best of those, and DFT relaxed the lowest few. The free molecule is the lowest of up to four conformers, with its chain extended.", "known_errors": "This kind of calculation missed our marks against measured monolayers, each of which was compared at its measured density, or else at the one with the lowest energy per molecule. For 33 layers the change of work function was off by 0.5 to 0.6 eV (69 to 87%, by the functional), mostly too negative, which is about as poor as guessing one value. Only 8 of those were measured from a clean face, and there rev-vdW-DF2 was off by 0.4 eV (56%). The tilts of 22 were off by 23° (109%), mostly too large. The thicknesses of 13 were off by 18%, and the densities of 18 by 19%, both mostly too small. The energies are unchecked. A second, harder search of 55 random layers found a packing over 0.1 eV lower for 3 of them, by up to 0.3 eV (16%). It moved their changes of work function, which depend strongly on the packing, by about 0.14 eV (12%) on average, and by up to 1.6 eV. Finer k-points moved 16 layers' energies by at most 0.02 eV (0.3% on average). The layer is a perfect crystal with at most three molecules in its cell, on a flat face. So small a cell can space the heads unevenly, which overstates a layer's crowding. A real layer has disordered chains, domains and pinholes, and may rebuild the face, as thiolates do on Cu, Ag and Au by binding adatoms. The search started from the stated form of the head, with acidic protons free to move, so another form may be lower. No barrier to forming the layer, or to its falling apart, was calculated. The energies leave out the entropy that a gas loses on binding, and any solvent, so they don't by themselves say which density forms. ", "face": {"name": "bare NiAl(110)", "made": "The slab was cut from the bulk crystal, with 4 atomic layers. The lowest 2 are held at the bulk's places. It keeps the lattice constants of r²SCAN+rVV10, and was relaxed again in each layer's own cell."}, "molecule": {"formula": "C₁₁H₂₅NS", "smiles": "SCCCCCCCCCCCN", "R": "11-aminoundecyl"}, "equation": "R–SH → RS* + ½ H₂", "notation": "* marks what is on the face, and a negative energy is downhill from the clean face and the gas. A tilt is from the face's normal, and the thickness runs from the clean face's highest atom to each molecule's highest, both other than H, and is averaged over the cell's molecules. The change of work function is that of the vacuum level over the face, against that under the slab.", "layers": [{"molecules_per_nm²": 4.33, "area_per_molecule_Å²": 23.1, "molecules_in_the_cell": 1, "k_points": "9×9", "energy_of_the_equation_per_molecule_eV": {"rev-vdW-DF2": -2.1, "r²SCAN+rVV10": -2.2, "optB88-vdW": -2.41, "BEEF-vdW": -1.62}, "energy_per_area_in_rev-vdW-DF2_eV_per_nm²": -9.1, "change_of_work_function_eV": {"rev-vdW-DF2": -2.49, "r²SCAN+rVV10": -2.63, "optB88-vdW": -2.43, "BEEF-vdW": -2.36}, "work_function_of_the_clean_slab_eV": {"rev-vdW-DF2": 4.95, "r²SCAN+rVV10": 4.9, "optB88-vdW": 4.92, "BEEF-vdW": 4.93}, "tilt_of_each_tail_degrees": [39], "thickness_Å": 13.7, "gauche_bonds_within_the_cell's_tails": 0, "each_molecule's_bonds_to_the_face_Å": ["S–Ni 2.27, S–Ni 2.28, S–Al 2.65"], "packings_relaxed_with_the_potential": 61, "DFT's_other_packings_above_it_eV_per_molecule": [0.06, 0.06]}, {"molecules_per_nm²": 3.46, "area_per_molecule_Å²": 28.9, "molecules_in_the_cell": 2, "k_points": "4×8", "energy_of_the_equation_per_molecule_eV": {"rev-vdW-DF2": -2.12, "r²SCAN+rVV10": -2.2, "optB88-vdW": -2.49, "BEEF-vdW": -1.55}, "energy_per_area_in_rev-vdW-DF2_eV_per_nm²": -7.3, "change_of_work_function_eV": {"rev-vdW-DF2": -1.81, "r²SCAN+rVV10": -1.91, "optB88-vdW": -1.79, "BEEF-vdW": -1.71}, "work_function_of_the_clean_slab_eV": {"rev-vdW-DF2": 4.92, "r²SCAN+rVV10": 4.87, "optB88-vdW": 4.9, "BEEF-vdW": 4.91}, "tilt_of_each_tail_degrees": [55, 54], "thickness_Å": 10.8, "gauche_bonds_within_the_cell's_tails": 0, "each_molecule's_bonds_to_the_face_Å": ["S–Ni 2.29, S–Al 2.37", "S–Ni 2.28, S–Al 2.36"], "packings_relaxed_with_the_potential": 80, "DFT's_other_packings_above_it_eV_per_molecule": [0.03, 0.03]}], "between_the_densities": {"molecules_per_nm²_with_the_lowest_energy_per_molecule": {"rev-vdW-DF2": 3.46, "r²SCAN+rVV10": 3.46, "optB88-vdW": 3.46, "BEEF-vdW": 4.33}, "one_density_is_within_0.05_eV_of_the_lowest_in_every_method": false, "energy_of_each_added_molecule_eV": {"from 3.46 to 4.33 per nm²": {"rev-vdW-DF2": -2.0, "r²SCAN+rVV10": -2.2, "optB88-vdW": -2.1, "BEEF-vdW": -1.9}}, "note": "An added molecule's energy is a small difference between two layers, which magnifies their errors several times."}, "structure_of_one_layer": {"molecules_per_nm²": 4.33, "cell_Å": [[-2.857, 4.041, 0.0], [-2.857, -4.041, 0.0], [0.0, 0.0, 42.0]], "atoms_Å": ["Ni -2.86 2.02 1.00 held", "Al -4.29 0.00 1.00 held", "Ni 0.00 0.00 3.02 held", "Al -1.43 -2.02 3.02 held", "Ni -2.87 -2.08 5.05", "Al -1.43 -0.06 5.07", "Ni -2.89 -0.07 7.11", "Al -1.43 1.88 7.08", "Ni -2.86 -2.02 1.00 held", "Al -1.43 0.00 1.00 held", "Ni -2.86 0.00 3.02 held", "Al -1.43 2.02 3.02 held", "Ni -2.85 1.96 5.06", "Al -4.29 -0.05 5.05", "Ni 0.04 -0.07 7.11", "Al -1.43 -2.02 7.05", "S -4.28 -0.23 8.90", "C -4.22 -1.69 10.08", "C -3.00 -1.57 10.98", "C -2.95 -2.71 12.00", "C -1.76 -2.61 12.96", "C -1.72 -3.74 13.98", "C -0.55 -3.64 14.96", "C -0.52 -4.77 15.98", "C 0.64 -4.66 16.97", "C 0.68 -5.81 17.99", "C 1.84 -5.69 18.98", "C 1.85 -6.83 19.99", "N 3.02 -6.73 20.89", "H -4.22 -2.65 9.53", "H -5.17 -1.64 10.64", "H -2.09 -1.60 10.35", "H -3.01 -0.60 11.49", "H -3.89 -2.72 12.59", "H -2.92 -3.68 11.47", "H -0.82 -2.61 12.37", "H -1.79 -1.63 13.48", "H -2.67 -3.74 14.56", "H -1.68 -4.71 13.46", "H -0.59 -2.66 15.49", "H 0.40 -3.63 14.39", "H -0.46 -5.74 15.46", "H -1.48 -4.79 16.54", "H 1.60 -4.64 16.41", "H 0.58 -3.69 17.51", "H 0.75 -6.77 17.45", "H -0.28 -5.84 18.55", "H 1.78 -4.72 19.50", "H 2.80 -5.70 18.43", "H 1.91 -7.80 19.47", "H 0.87 -6.83 20.53", "H 2.96 -5.86 21.43", "H 3.01 -7.49 21.56"]}, "run_times": ["rev-vdW-DF2 relaxation of a molecule in VASP, with the learned potential PET-MAD-S choosing the steps, 3 runs (38 atoms): 354 to 620 s each on 32 vCPUs (AMD EPYC, Intel Xeon).", "single points of a molecule in VASP, in rev-vdW-DF2, optB88-vdW, BEEF-vdW (38 atoms): 423 s on 32 vCPUs (AMD EPYC).", "single points of a molecule in VASP, in r²SCAN+rVV10 (38 atoms): 360 s on 32 vCPUs (AMD EPYC).", "rev-vdW-DF2 relaxation of a molecule in VASP, with the learned potential PET-MAD-S choosing the steps (2 atoms): 160 s on 8 vCPUs (AMD EPYC).", "single points of a molecule in VASP, in rev-vdW-DF2, optB88-vdW, BEEF-vdW (2 atoms): 206 s on 8 vCPUs (AMD EPYC).", "single points of a molecule in VASP, in r²SCAN+rVV10 (2 atoms): 183 s on 8 vCPUs (AMD EPYC).", "search over packings with the learned potential PET-MAD-S and D3 (53 atoms): 174 s on 16 vCPUs (AMD EPYC).", "rev-vdW-DF2 relaxation in VASP, with the learned potential PET-MAD-S choosing the steps, 6 runs (53 to 114 atoms): 754 to 3,273 s each on 32 vCPUs (AMD EPYC).", "rev-vdW-DF2 relaxation in VASP, with the learned potential PET-MAD-S choosing the steps, 6 runs (16 to 40 atoms): 409 to 1,402 s each on 16 vCPUs (AMD EPYC, Intel Xeon).", "single points in VASP, in rev-vdW-DF2, optB88-vdW, BEEF-vdW, 4 runs (53 to 114 atoms): 1,050 to 3,550 s each on 32 vCPUs (AMD EPYC, Intel Xeon).", "single points in VASP, in rev-vdW-DF2, optB88-vdW, BEEF-vdW, 4 runs (16 to 40 atoms): 1,307 to 3,992 s each on 16 vCPUs (AMD EPYC).", "single points in VASP, in r²SCAN+rVV10, 4 runs (16 to 114 atoms): 2,711 to 7,011 s each on 32 vCPUs (AMD EPYC, Intel Xeon).", "single points in VASP, in rev-vdW-DF2, with spin, 2 runs (53 to 114 atoms): 993 to 1,430 s each on 32 vCPUs (AMD EPYC, Intel Xeon).", "search over packings with the learned potential PET-MAD-S and D3 (114 atoms): 463 s on 32 vCPUs (AMD EPYC)."]}